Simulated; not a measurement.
{"material": "Im-3m Na(110) on P2/c GdTaO₄(001)", "family": "metals on semiconductors and insulators", "design": {"substrate": "GdTaO4", "film": "Na", "fit": 1}, "method": "One abrupt interface between two stoichiometric slabs in vacuum, at 0 K, with the film strained to the substrate. Indices are on the axes of each space group's standard setting. Each crystal was relaxed beforehand in r²SCAN+rVV10 in VASP. The learned potential PET-MAD ranked its faces and endings, and with D3 chose the arrangement, and but for magnetic metals and some other magnets set the film's thinning and inner displacements and each slab's far face, which DFT holds as they are. r²SCAN+rVV10 in our DFT code (PAW, 480 eV, dipole correction) relaxed up to 6 Å on each side of the interface, and the same atoms of each slab alone, for up to three pairs of endings. The values are those of the pair with the highest work of separation less the cost of its two cuts, which is the potential's less what the bare slabs gain in DFT. Band edges are those of the unstrained bulk crystals in HSE06, plus any spin–orbit shift from r²SCAN in VASP, lined up by the atoms' potentials in each slab's middle, and followed to the interface along any field there.", "check_against_measurements": {"summary": "The barriers were compared with published measurements on 249 pairs, whatever face was measured and with a pair's two barriers related by its measured gap, and were 0.45 eV off for electrons and 0.53 for holes (root mean square), with the largest misses on wide gaps. Their differences between two substrates under one metal beat predicting none, though for electrons only narrowly without the gaps of over 5 eV, but those between two metals on one substrate didn't: they were 0.44 eV off against 0.38, though 70% of those measured at 0.2 eV or more had the right sign. The works were compared with those of 62 pairs, mostly from liquid drops on ceramics or glass and then raised by 28% (the median by which the solid metals' calculated surface energies exceed their liquids' measured surface tensions), and were 0.76 J/m² too high on average, most of all on nitrides, SiC and diamond, and their differences were worse than predicting none (1.04 against 0.54 J/m²). The dipole is unchecked. Where two metals' barriers were calculated to differ by 0.65 eV or more, the measured difference was typically a third of that, so a ranking of metals is the calculation's, and may not hold in real contacts. The 25 electron barriers that were calculated at 0.6 eV or less, with 1.5 eV or more for holes, were 0.5 eV too low on average. About a fifth of the library was added after this comparison: most of its magnets, ordered alloys and semimetals, every crystal of over 24 atoms, and those with Pr, Nd or a noble gas. Eleven electron barriers with those metals, seven of them Cr's, were then 0.77 eV off, or 0.43 without Cr on BN, which was 2.2 eV too low. Three more were stopped unfinished.", "properties": {"electron barrier": {"bar": "missed, with an error in a change of substrate of 0.63 eV, against a bar of 0.40 and 1.31 for predicting no change", "least_change_taken_as_resolved": "0.65 eV"}, "hole barrier": {"bar": "missed, with an error in a change of substrate of 0.80 eV, against a bar of 0.40 and 1.71 for predicting no change", "least_change_taken_as_resolved": "0.8 eV"}}, "failed": {"a barrier's change between two metals on one substrate": "an error of 0.44 eV, against a bar of 0.40 and 0.38 for predicting no change", "work of separation": "an error in a change of 1.04 J/m², against a bar of 0.45 and 0.54 for predicting no change"}}, "known_limit": "Against measurements of liquid metals on crystals with a gap, this method's works of separation did worse than predicting no change. They are those of ideal, clean faces, and can be many times the measured ones, above all on diamond, SiC and nitrides. Where our DFT code holds a lanthanide's 4f shell in the core, it uses pslibrary's PAW files with an added f projector. That projector was set by agreement with VASP, so a repeat in VASP isn't wholly independent.", "warnings": ["The 4f electrons of Gd are held in the core, as for a trivalent atom, by pslibrary's PAW files with an added f projector that was set by agreement with VASP.", "Nothing tests how far the two crystals would react in time, or whether this interface could be grown. Other faces, endings or oxygen contents can give very different values."], "caution": "Some of these results are doubtful; see the notes after them.", "substrate": {"formula": "GdTaO4", "space_group": "P2/c", "lattice_lengths_A": [5.141, 5.462, 5.326], "face": "(001)", "cells_in_the_ending": 1, "outer_planes_before_relaxing": "O, O at 0.5 Å, GdTa at 1.3 Å, O at 2.1 Å (the cut goes through a plane of O₂, and leaves it partly filled, with O)", "on_the_relaxed_bare_face": "each element's outermost atom lies at a depth of 0.0 Å for O, 1.1 Å for Gd and 1.1 Å for Ta", "hse06_gap_eV": 5.6, "r2scan_rvv10_gap_without_spin_orbit_coupling_eV": 4.54, "spin_orbit_coupling_included": true, "bare_ionisation_energy_eV": 8.45, "bare_electron_affinity_eV": 2.85}, "film": {"formula": "Na", "space_group": "Im-3m", "lattice_lengths_A": [4.183, 4.183, 4.183], "face": "(110)", "cells_in_the_ending": 1, "outer_planes_before_relaxing": "Na, Na at 3.0 Å", "note": "The lattice lengths are the unstrained crystal's, and the bare levels the strained film's.", "bare_work_function_eV": 2.91}, "fit": "9 cells of Na(110) on 4 of GdTaO₄(001), with [1-12] along [100], in 112.3 Å² and 204 atoms; the film is strained by +0.5% and +0.3% in the plane and −0.1% along its normal", "values": {"electron_barrier_eV": 0.4, "hole_barrier_eV": 5.2, "work_of_separation_J_per_m2": 0.57, "shortest_distance_across_A": 2.24, "interface_dipole_eV": -0.34}, "standard_errors": {"electron_barrier_eV": 0.2, "hole_barrier_eV": 0.2, "interface_dipole_eV": 0.2}, "definitions": {"electron_barrier_eV": "The substrate's conduction edge less the Fermi level.", "hole_barrier_eV": "The Fermi level less the substrate's valence edge.", "work_of_separation_J_per_m2": "The energy to part the interface into two relaxed slabs, with the film still strained.", "shortest_distance_across_A": "The shortest distance between an atom of the substrate and one of the film.", "interface_dipole_eV": "How far joining raises the film's levels against the substrate's, from where a common vacuum level puts them.", "standard_errors": "Rough allowances for tied endings, a field in a slab, charge in r²SCAN's bands or a semimetal's gap on the k-mesh. They aren't statistical, and leave out the method's own error."}, "search": ["the learned potential PET-MAD, with D3's dispersion, relaxed 32 placings, and has a work of separation of 0.86 J/m² for this one", "GdTaO₄ ends, before relaxing and in one cell of its face, in O, O at 0.5 Å, GdTa at 1.3 Å, O at 2.1 Å (the cut goes through a plane of O₂, and leaves it partly filled, with O)", "the potential has no spin, and was given Y in place of Gd"], "other_endings": [], "bonding": "shortest distance across 2.24 Å (Na–O, the film's atom first); contacts within 1.17 times their covalent radii and 0.7 Å of both atoms' shortest: Na–O 11.6 per nm² at 2.24–2.71 Å, Na–Ta 0.9 per nm² at 3.17 Å", "structure": {"cell_A": [[10.282, 0.0, 0.0], [0.0, 10.923, 0.0], [0.0, 0.0, 43.2]], "symbols": "O O Gd Ta O O O O Gd Ta O O O O Gd Ta O O O O Gd Ta O O O O Gd Ta O O O O Gd Ta O O O O Gd Ta O O O O Gd Ta O O O O Gd Ta O O O O Gd Ta O O O O Gd Ta O O O O Gd Ta O O O O Gd Ta O O O O Gd Ta O O O O Gd Ta O O O O Gd Ta O O O O Gd Ta O O O O Gd Ta O O O O Gd Ta O O O O Gd Ta O O O O Gd Ta O O O O Gd Ta O O O O Gd Ta O O O O Gd Ta O O O O Gd Ta O O O O Gd Ta O O O O Gd Ta O O O O Gd Ta O O Na Na Na Na Na Na Na Na Na Na Na Na Na Na Na Na Na Na Na Na Na Na Na Na Na Na Na Na Na Na Na Na Na Na Na Na", "substrate_atoms": 168, "positions_from_the_learned_potential_A": [[0.25, 2.74, 7.25], [3.38, 5.14, 7.43], [1.88, 1.29, 8.35], [4.48, 3.94, 8.3], [0.67, 5.08, 9.05], [3.16, 2.97, 9.39], [0.49, 2.45, 9.85], [3.1, 0.41, 10.12], [1.69, 4.16, 10.93], [4.28, 1.62, 10.94], [0.29, 0.4, 11.74], [2.93, 2.41, 12.16], [0.17, 3.02, 12.36], [2.78, 5.01, 12.78], [1.39, 1.28, 13.56], [3.96, 3.79, 13.56], [0.0, 5.01, 14.35], [2.63, 3.07, 14.84], [4.99, 2.39, 14.93], [2.47, 0.46, 15.43], [1.08, 4.18, 16.21], [3.65, 1.68, 16.21], [4.84, 0.46, 16.99], [2.32, 2.39, 17.49], [4.68, 3.07, 17.58], [2.16, 5.01, 18.07], [0.77, 1.28, 18.85], [3.34, 3.79, 18.85], [4.53, 5.01, 19.64], [2.02, 3.01, 20.12], [4.41, 2.4, 20.33], [1.87, 0.41, 20.72], [0.47, 4.16, 21.45], [3.03, 1.63, 21.49], [4.16, 0.36, 22.38], [1.74, 2.49, 22.66], [4.2, 2.99, 23.06], [1.5, 5.07, 23.39], [0.27, 1.31, 23.99], [2.86, 3.97, 24.08], [3.94, 5.17, 25.0], [2.0, 2.85, 25.29], [0.25, 8.2, 7.25], [3.38, 10.6, 7.43], [1.88, 6.76, 8.35], [4.48, 9.41, 8.3], [0.67, 10.54, 9.05], [3.16, 8.44, 9.39], [0.49, 7.91, 9.85], [3.1, 5.87, 10.12], [1.69, 9.62, 10.93], [4.28, 7.09, 10.94], [0.29, 5.86, 11.74], [2.93, 7.87, 12.16], [0.17, 8.48, 12.36], [2.78, 10.47, 12.78], [1.39, 6.74, 13.56], [3.96, 9.25, 13.56], [0.0, 10.47, 14.35], [2.63, 8.53, 14.84], [4.99, 7.86, 14.93], [2.47, 5.92, 15.43], [1.08, 9.64, 16.21], [3.65, 7.14, 16.21], [4.84, 5.92, 16.99], [2.32, 7.86, 17.49], [4.68, 8.53, 17.58], [2.16, 10.47, 18.07], [0.77, 6.74, 18.85], [3.34, 9.25, 18.85], [4.53, 10.47, 19.64], [2.02, 8.47, 20.13], [4.41, 7.87, 20.33], [1.86, 5.87, 20.73], [0.48, 9.62, 21.45], [3.02, 7.1, 21.48], [4.19, 5.86, 22.35], [1.76, 7.96, 22.69], [4.24, 8.49, 23.06], [1.5, 10.56, 23.38], [0.29, 6.76, 23.98], [2.92, 9.52, 24.07], [3.9, 10.75, 25.1], [2.21, 8.39, 25.33], [5.39, 2.74, 7.25], [8.52, 5.14, 7.43], [7.02, 1.29, 8.35], [9.62, 3.94, 8.3], [5.81, 5.08, 9.05], [8.3, 2.97, 9.39], [5.63, 2.45, 9.85], [8.24, 0.41, 10.12], [6.83, 4.16, 10.93], [9.42, 1.62, 10.94], [5.43, 0.4, 11.74], [8.07, 2.41, 12.16], [5.31, 3.02, 12.36], [7.92, 5.01, 12.78], [6.53, 1.28, 13.56], [9.1, 3.79, 13.56], [5.14, 5.01, 14.35], [7.77, 3.07, 14.84], [10.13, 2.39, 14.93], [7.61, 0.46, 15.43], [6.22, 4.18, 16.21], [8.79, 1.68, 16.21], [9.98, 0.46, 16.99], [7.46, 2.39, 17.49], [9.82, 3.07, 17.58], [7.3, 5.01, 18.07], [5.91, 1.28, 18.85], [8.49, 3.79, 18.85], [9.67, 5.01, 19.64], [7.16, 3.0, 20.11], [9.55, 2.4, 20.32], [7.01, 0.4, 20.72], [5.61, 4.16, 21.45], [8.17, 1.63, 21.46], [9.31, 0.37, 22.35], [6.87, 2.49, 22.62], [9.32, 2.99, 23.03], [6.64, 5.08, 23.41], [5.47, 1.32, 24.02], [7.96, 3.92, 24.08], [9.05, 5.06, 25.08], [7.08, 2.72, 25.19], [5.39, 8.2, 7.25], [8.52, 10.6, 7.43], [7.02, 6.76, 8.35], [9.62, 9.41, 8.3], [5.81, 10.54, 9.05], [8.3, 8.44, 9.39], [5.63, 7.91, 9.85], [8.24, 5.87, 10.12], [6.83, 9.62, 10.93], [9.42, 7.09, 10.94], [5.43, 5.86, 11.74], [8.07, 7.87, 12.16], [5.31, 8.48, 12.36], [7.92, 10.47, 12.78], [6.53, 6.74, 13.56], [9.1, 9.25, 13.56], [5.14, 10.47, 14.35], [7.77, 8.53, 14.84], [10.13, 7.86, 14.93], [7.61, 5.92, 15.43], [6.22, 9.64, 16.21], [8.79, 7.14, 16.21], [9.98, 5.92, 16.99], [7.46, 7.86, 17.49], [9.82, 8.53, 17.58], [7.3, 10.47, 18.07], [5.91, 6.74, 18.85], [8.49, 9.25, 18.85], [9.67, 10.47, 19.64], [7.16, 8.47, 20.12], [9.55, 7.86, 20.32], [7.01, 5.86, 20.73], [5.62, 9.62, 21.45], [8.16, 7.09, 21.48], [9.32, 5.85, 22.37], [6.89, 7.94, 22.67], [9.36, 8.46, 23.04], [6.66, 10.53, 23.42], [5.4, 6.77, 24.02], [8.04, 9.43, 24.09], [9.1, 10.62, 25.05], [7.26, 8.25, 25.3], [5.37, 3.82, 35.95], [3.66, 5.04, 33.0], [5.34, 3.84, 30.22], [4.08, 5.22, 27.27], [5.37, 0.18, 35.95], [3.66, 1.4, 33.0], [5.25, 0.27, 29.94], [3.04, 1.42, 26.81], [8.8, 1.39, 35.95], [7.09, 2.61, 33.0], [8.75, 1.35, 30.19], [6.95, 2.57, 27.42], [1.94, 2.61, 35.95], [0.23, 3.83, 33.0], [1.86, 2.66, 29.96], [0.32, 4.02, 26.69], [5.37, 7.46, 35.95], [3.66, 8.68, 33.0], [5.46, 7.45, 29.91], [3.75, 9.14, 27.12], [8.8, 8.68, 35.95], [7.09, 9.89, 33.0], [8.88, 8.58, 30.09], [6.98, 9.59, 27.28], [1.94, 9.89, 35.95], [0.23, 0.18, 33.0], [1.93, 9.98, 30.12], [9.97, 0.0, 27.25], [8.8, 5.04, 35.95], [7.09, 6.25, 33.0], [8.84, 4.98, 29.97], [8.01, 6.47, 26.72], [1.94, 6.25, 35.95], [0.23, 7.47, 33.0], [2.02, 6.2, 30.18], [1.04, 7.69, 27.32]], "relaxed_positions_A": [[0.25, 2.74, 7.25], [3.38, 5.14, 7.43], [1.88, 1.29, 8.35], [4.48, 3.94, 8.3], [0.67, 5.08, 9.05], [3.16, 2.97, 9.39], [0.49, 2.45, 9.85], [3.1, 0.41, 10.12], [1.69, 4.16, 10.93], [4.28, 1.62, 10.94], [0.29, 0.4, 11.74], [2.93, 2.41, 12.16], [0.17, 3.02, 12.36], [2.78, 5.01, 12.78], [1.39, 1.28, 13.56], [3.96, 3.79, 13.56], [0.0, 5.01, 14.35], [2.63, 3.07, 14.84], [4.99, 2.39, 14.93], [2.47, 0.46, 15.43], [1.08, 4.18, 16.21], [3.65, 1.68, 16.21], [4.84, 0.46, 16.99], [2.32, 2.39, 17.49], [4.68, 3.07, 17.58], [2.16, 5.01, 18.07], [0.77, 1.28, 18.85], [3.34, 3.79, 18.85], [4.53, 5.01, 19.64], [2.01, 3.04, 20.09], [4.39, 2.4, 20.29], [1.88, 0.43, 20.72], [0.48, 4.17, 21.5], [3.04, 1.64, 21.52], [4.15, 0.38, 22.38], [1.72, 2.48, 22.65], [4.17, 2.98, 23.03], [1.5, 5.07, 23.41], [0.25, 1.32, 24.13], [2.84, 3.93, 24.11], [3.91, 5.13, 25.02], [1.94, 2.84, 25.3], [0.25, 8.2, 7.25], [3.38, 10.6, 7.43], [1.88, 6.76, 8.35], [4.48, 9.41, 8.3], [0.67, 10.54, 9.05], [3.16, 8.44, 9.39], [0.49, 7.91, 9.85], [3.1, 5.87, 10.12], [1.69, 9.62, 10.93], [4.28, 7.09, 10.94], [0.29, 5.86, 11.74], [2.93, 7.87, 12.16], [0.17, 8.48, 12.36], [2.78, 10.47, 12.78], [1.39, 6.74, 13.56], [3.96, 9.25, 13.56], [0.0, 10.47, 14.35], [2.63, 8.53, 14.84], [4.99, 7.86, 14.93], [2.47, 5.92, 15.43], [1.08, 9.64, 16.21], [3.65, 7.14, 16.21], [4.84, 5.92, 16.99], [2.32, 7.86, 17.49], [4.68, 8.53, 17.58], [2.16, 10.47, 18.07], [0.77, 6.74, 18.85], [3.34, 9.25, 18.85], [4.53, 10.47, 19.64], [2.01, 8.5, 20.09], [4.39, 7.87, 20.28], [1.87, 5.89, 20.72], [0.48, 9.63, 21.5], [3.04, 7.12, 21.51], [4.18, 5.87, 22.36], [1.73, 7.95, 22.66], [4.2, 8.47, 23.03], [1.46, 10.55, 23.42], [0.29, 6.78, 24.11], [2.87, 9.46, 24.08], [3.88, 10.65, 25.09], [2.15, 8.32, 25.32], [5.39, 2.74, 7.25], [8.52, 5.14, 7.43], [7.02, 1.29, 8.35], [9.62, 3.94, 8.3], [5.81, 5.08, 9.05], [8.3, 2.97, 9.39], [5.63, 2.45, 9.85], [8.24, 0.41, 10.12], [6.83, 4.16, 10.93], [9.42, 1.62, 10.94], [5.43, 0.4, 11.74], [8.07, 2.41, 12.16], [5.31, 3.02, 12.36], [7.92, 5.01, 12.78], [6.53, 1.28, 13.56], [9.1, 3.79, 13.56], [5.14, 5.01, 14.35], [7.77, 3.07, 14.84], [10.13, 2.39, 14.93], [7.61, 0.46, 15.43], [6.22, 4.18, 16.21], [8.79, 1.68, 16.21], [9.98, 0.46, 16.99], [7.46, 2.39, 17.49], [9.82, 3.07, 17.58], [7.3, 5.01, 18.07], [5.91, 1.28, 18.85], [8.49, 3.79, 18.85], [9.67, 5.01, 19.64], [7.15, 3.04, 20.08], [9.53, 2.4, 20.27], [7.01, 0.42, 20.72], [5.61, 4.17, 21.51], [8.17, 1.65, 21.49], [9.29, 0.39, 22.36], [6.85, 2.48, 22.62], [9.31, 2.99, 23.0], [6.63, 5.08, 23.45], [5.45, 1.32, 24.17], [7.97, 3.92, 24.1], [9.07, 5.04, 25.08], [7.14, 2.72, 25.21], [5.39, 8.2, 7.25], [8.52, 10.6, 7.43], [7.02, 6.76, 8.35], [9.62, 9.41, 8.3], [5.81, 10.54, 9.05], [8.3, 8.44, 9.39], [5.63, 7.91, 9.85], [8.24, 5.87, 10.12], [6.83, 9.62, 10.93], [9.42, 7.09, 10.94], [5.43, 5.86, 11.74], [8.07, 7.87, 12.16], [5.31, 8.48, 12.36], [7.92, 10.47, 12.78], [6.53, 6.74, 13.56], [9.1, 9.25, 13.56], [5.14, 10.47, 14.35], [7.77, 8.53, 14.84], [10.13, 7.86, 14.93], [7.61, 5.92, 15.43], [6.22, 9.64, 16.21], [8.79, 7.14, 16.21], [9.98, 5.92, 16.99], [7.46, 7.86, 17.49], [9.82, 8.53, 17.58], [7.3, 10.47, 18.07], [5.91, 6.74, 18.85], [8.49, 9.25, 18.85], [9.67, 10.47, 19.64], [7.15, 8.5, 20.09], [9.53, 7.86, 20.28], [7.01, 5.88, 20.72], [5.62, 9.63, 21.51], [8.18, 7.1, 21.5], [9.3, 5.85, 22.38], [6.87, 7.94, 22.65], [9.33, 8.45, 23.0], [6.64, 10.51, 23.45], [5.39, 6.79, 24.16], [8.01, 9.39, 24.11], [9.07, 10.57, 25.06], [7.21, 8.21, 25.28], [5.36, 3.81, 35.96], [3.65, 5.03, 33.01], [5.3, 3.81, 30.21], [4.06, 5.26, 27.29], [5.36, 0.17, 35.96], [3.65, 1.39, 33.01], [5.33, 0.24, 29.93], [3.02, 1.5, 26.94], [8.79, 1.38, 35.96], [7.08, 2.6, 33.01], [8.77, 1.35, 30.22], [6.95, 2.52, 27.44], [1.94, 2.6, 35.96], [0.22, 3.81, 33.01], [1.86, 2.63, 30.04], [0.31, 3.96, 26.86], [5.36, 7.45, 35.96], [3.65, 8.67, 33.01], [5.39, 7.43, 29.92], [3.71, 9.22, 27.12], [8.79, 8.66, 35.96], [7.08, 9.88, 33.01], [8.86, 8.6, 30.14], [6.91, 9.36, 27.32], [1.94, 9.88, 35.96], [0.22, 0.17, 33.01], [1.95, 9.97, 30.14], [9.83, -0.04, 27.3], [8.79, 5.02, 35.96], [7.08, 6.24, 33.01], [8.77, 4.97, 30.03], [8.05, 6.43, 26.82], [1.94, 6.24, 35.96], [0.22, 7.46, 33.01], [1.98, 6.19, 30.19], [1.02, 7.75, 27.4]], "largest_force_eV_per_A": 0.075}, "notes_on_the_results": {"warnings": ["GdTaO₄'s bare levels, and so the dipole, are those of its partly filled plane, and may be far from a real surface's. So may the line-up, where the crystals hardly bond.", "The Fermi level has reached r²SCAN's own conduction band, whose carriers hold it back, so the barriers are less sure. The edges are read just behind the relaxed atoms."]}, "run_times": ["structure search with the learned potential PET-MAD and D3 (204 atoms): 620 s on 16 vCPUs (AMD EPYC).", "r²SCAN+rVV10 potentials and edges of a bulk crystal in our DFT code (12 atoms): 5 s on 16 vCPUs (AMD EPYC).", "HSE06 band edges of a bulk crystal in our DFT code (12 atoms): 31 s on 16 vCPUs (AMD EPYC).", "r²SCAN+rVV10 relaxation of a slab in our DFT code, 3 runs (168 to 204 atoms): 1,078 to 4,580 s each on 16 vCPUs (Intel Xeon).", "r²SCAN+rVV10 single point of a slab in our DFT code (204 atoms): 565 s on 60 vCPUs (AMD EPYC).", "r²SCAN+rVV10 single point of a slab in our DFT code (168 atoms): 1,611 s on 16 vCPUs (Intel Xeon).", "r²SCAN+rVV10 relaxation of a slab in our DFT code (36 atoms): 34 s on 16 vCPUs (Intel Xeon).", "r²SCAN+rVV10 single point of a slab in our DFT code (36 atoms): 46 s on 16 vCPUs (Intel Xeon)."]}